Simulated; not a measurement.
{"series": "Wet etching by OH⁻, with 1 further water molecule: Si–NH₂, with NH₂ or OH on the centre", "what_changes": "the number of OH groups on the centre", "about": "These values are gathered from the members' own records, and the series may have further members that aren't given here. A pair of members is compared in the methods that have both. The methods disagree on it if two put it in opposite orders, each by more than any stated margin, and it's otherwise too close to tell if one is within that margin. Signs are counted likewise. A percentage is null where the mean size is within the margin. Agreement between methods doesn't show that they're right.", "quantities": [{"quantity": "the free-energy barrier at 25 °C, in kJ/mol, as the largest rise from the separate reactants, their complex or an intermediate", "methods_and_checks": ["Each cluster is a free molecule, whose name gives the bond that breaks after a dash, or as atoms 1 and 2 of its SMILES, and one step's rate isn't a film's etch rate. The functionals' values are def2-TZVPD single points by PySCF 2.15.1, in SMD water unless another continuum is named, on B3LYP-D4's structures, which a learned potential proposed, and with B3LYP-D4's vibrations. Any CCSD(T) is Psi4 1.11's DLPNO, with MP2's correction to the basis limit and ωB97M-V's solvation. The separate reactants are the cluster alone, and the etchant with its waters, each at 1 mol/L but for water, which is pure. Every method's barrier is along the path whose top is the lowest found by ωB97M-V, though it may start from a minimum beside that path, and every method's highest free energy is on that same path, which needn't be the lowest by the other methods. These calculations missed their check against measurements. ωB97M-V's barriers are 13 kJ/mol (17%) off on average for molecules in water, and order 49 of 53 clearly different pairs rightly, but its differences are about as far off as the measured ones are large. Against films' etch rates it's 27 kJ/mol (30%) off for Si, Ge and their compounds, and 44 (54%) too low for metals' oxides. It orders only 24 of 35 clear pairs of films rightly, and wrongly makes nitride faster than silica in dilute HF, and Ge slower than Si in H₂O₂.", "The continuum alone hydrates a small ion too weakly, so with few waters the separate reactants lie too high, by tens of kJ/mol where there are none, and the levels above them are too low. The barrier can still be much higher, with so little water to carry a proton or hydrate the group that leaves.", "Water's own path also runs in such a bath, so a barrier above water's doesn't mean that this etchant slows the step."], "members": [{"member": "Si(NH₂)₃–NH₂", "note": "Associative. Its record lists a doubt.", "ωB97M-V": 61.7, "PBE0-D3(BJ)": 67.8, "r²SCAN-D4": 61.0, "LC-ωPBE-D3(BJ)": 70.2, "CCSD(T)": 63.1, "ωB97M-V in C-PCM": 49.9}, {"member": "Si(OH)₃–NH₂", "note": "Associative.", "ωB97M-V": 46.7, "PBE0-D3(BJ)": 52.8, "r²SCAN-D4": 47.9, "LC-ωPBE-D3(BJ)": 49.8, "CCSD(T)": 50.6, "ωB97M-V in C-PCM": 39.2}], "agreement": {"margin": 4.0, "all methods": {"on_each_member's_sign": {"agree": 2, "disagree": 0}, "on_each_pair's_order": {"agree": 1, "disagree": 0}}, "PBE0-D3(BJ) against ωB97M-V": {"on_each_member's_sign": {"agree": 2, "disagree": 0}, "on_each_pair's_order": {"agree": 1, "disagree": 0}, "mean_difference": 6.1, "mean_absolute_difference_as_percent_of_the_mean_size": 11.3, "mean_absolute_difference_in_changes_between_members_as_percent_of_their_mean_size": 0.0}, "r²SCAN-D4 against ωB97M-V": {"on_each_member's_sign": {"agree": 2, "disagree": 0}, "on_each_pair's_order": {"agree": 1, "disagree": 0}, "mean_difference": 0.25, "mean_absolute_difference_as_percent_of_the_mean_size": 1.8, "mean_absolute_difference_in_changes_between_members_as_percent_of_their_mean_size": 12.7}, "LC-ωPBE-D3(BJ) against ωB97M-V": {"on_each_member's_sign": {"agree": 2, "disagree": 0}, "on_each_pair's_order": {"agree": 1, "disagree": 0}, "mean_difference": 5.8, "mean_absolute_difference_as_percent_of_the_mean_size": 10.7, "mean_absolute_difference_in_changes_between_members_as_percent_of_their_mean_size": 36.0}, "CCSD(T) against ωB97M-V": {"on_each_member's_sign": {"agree": 2, "disagree": 0}, "on_each_pair's_order": {"agree": 1, "disagree": 0}, "mean_difference": 2.65, "mean_absolute_difference_as_percent_of_the_mean_size": 4.9, "mean_absolute_difference_in_changes_between_members_as_percent_of_their_mean_size": 16.7}, "ωB97M-V in C-PCM against ωB97M-V": {"on_each_member's_sign": {"agree": 2, "disagree": 0}, "on_each_pair's_order": {"agree": 1, "disagree": 0}, "mean_difference": -9.65, "mean_absolute_difference_as_percent_of_the_mean_size": 17.8, "mean_absolute_difference_in_changes_between_members_as_percent_of_their_mean_size": 28.7}}}, {"quantity": "the path's highest free energy above the separate reactants at 25 °C, in kJ/mol", "methods_and_checks": ["Each cluster is a free molecule, whose name gives the bond that breaks after a dash, or as atoms 1 and 2 of its SMILES, and one step's rate isn't a film's etch rate. The functionals' values are def2-TZVPD single points by PySCF 2.15.1, in SMD water unless another continuum is named, on B3LYP-D4's structures, which a learned potential proposed, and with B3LYP-D4's vibrations. Any CCSD(T) is Psi4 1.11's DLPNO, with MP2's correction to the basis limit and ωB97M-V's solvation. The separate reactants are the cluster alone, and the etchant with its waters, each at 1 mol/L but for water, which is pure. Every method's barrier is along the path whose top is the lowest found by ωB97M-V, though it may start from a minimum beside that path, and every method's highest free energy is on that same path, which needn't be the lowest by the other methods. These calculations missed their check against measurements. ωB97M-V's barriers are 13 kJ/mol (17%) off on average for molecules in water, and order 49 of 53 clearly different pairs rightly, but its differences are about as far off as the measured ones are large. Against films' etch rates it's 27 kJ/mol (30%) off for Si, Ge and their compounds, and 44 (54%) too low for metals' oxides. It orders only 24 of 35 clear pairs of films rightly, and wrongly makes nitride faster than silica in dilute HF, and Ge slower than Si in H₂O₂.", "The continuum alone hydrates a small ion too weakly, so with few waters the separate reactants lie too high, by tens of kJ/mol where there are none, and the levels above them are too low. The barrier can still be much higher, with so little water to carry a proton or hydrate the group that leaves.", "Water's own path also runs in such a bath, so a barrier above water's doesn't mean that this etchant slows the step."], "members": [{"member": "Si(NH₂)₃–NH₂", "ωB97M-V": 61.7, "PBE0-D3(BJ)": 67.8, "r²SCAN-D4": 61.0, "LC-ωPBE-D3(BJ)": 70.2, "CCSD(T)": 63.1, "ωB97M-V in C-PCM": 49.9}, {"member": "Si(OH)₃–NH₂", "ωB97M-V": 28.1, "PBE0-D3(BJ)": 30.8, "r²SCAN-D4": 24.5, "LC-ωPBE-D3(BJ)": 34.5, "CCSD(T)": 29.9, "ωB97M-V in C-PCM": 12.3}], "agreement": {"margin": 4.0, "all methods": {"on_each_member's_sign": {"agree": 2, "disagree": 0}, "on_each_pair's_order": {"agree": 1, "disagree": 0}}, "PBE0-D3(BJ) against ωB97M-V": {"on_each_member's_sign": {"agree": 2, "disagree": 0}, "on_each_pair's_order": {"agree": 1, "disagree": 0}, "mean_difference": 4.4, "mean_absolute_difference_as_percent_of_the_mean_size": 9.8, "mean_absolute_difference_in_changes_between_members_as_percent_of_their_mean_size": 10.1}, "r²SCAN-D4 against ωB97M-V": {"on_each_member's_sign": {"agree": 2, "disagree": 0}, "on_each_pair's_order": {"agree": 1, "disagree": 0}, "mean_difference": -2.15, "mean_absolute_difference_as_percent_of_the_mean_size": 4.8, "mean_absolute_difference_in_changes_between_members_as_percent_of_their_mean_size": 8.6}, "LC-ωPBE-D3(BJ) against ωB97M-V": {"on_each_member's_sign": {"agree": 2, "disagree": 0}, "on_each_pair's_order": {"agree": 1, "disagree": 0}, "mean_difference": 7.45, "mean_absolute_difference_as_percent_of_the_mean_size": 16.6, "mean_absolute_difference_in_changes_between_members_as_percent_of_their_mean_size": 6.3}, "CCSD(T) against ωB97M-V": {"on_each_member's_sign": {"agree": 2, "disagree": 0}, "on_each_pair's_order": {"agree": 1, "disagree": 0}, "mean_difference": 1.6, "mean_absolute_difference_as_percent_of_the_mean_size": 3.6, "mean_absolute_difference_in_changes_between_members_as_percent_of_their_mean_size": 1.2}, "ωB97M-V in C-PCM against ωB97M-V": {"on_each_member's_sign": {"agree": 2, "disagree": 0}, "on_each_pair's_order": {"agree": 1, "disagree": 0}, "mean_difference": -13.8, "mean_absolute_difference_as_percent_of_the_mean_size": 30.7, "mean_absolute_difference_in_changes_between_members_as_percent_of_their_mean_size": 11.9}}}]}